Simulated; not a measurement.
{"property": "nucleation of a metal on a surface: a small cluster, flat against heaped", "metal": "Sn", "atoms": 2, "substrate": "graphene", "series": ["Sn clusters on graphene, by the number of atoms", "Clusters of 2 atoms on graphene, by the metal", "Clusters of 2 Sn atoms, by the substrate"], "slab": "It's one free-standing layer. Its cell has 50 atoms.", "method": "Plane-wave PAW DFT, with a dipole correction, a 4×4 k-mesh and 0.05 eV of Gaussian smearing, from which the energies are extrapolated to none. r²SCAN+rVV10 (cutoff 450 eV) chose the structures. PBEsol (420 eV) and rev-vdW-DF2 (420 eV) relaxed those again wherever they give a value, with no wider search. Each of these has its own lattice constant. In the DFT code each final energy had a search for lower electronic states with collinear spins, which doesn't try every magnetic order. There is no spin–orbit, zero-point or thermal term, and no vibrations were calculated. The free atom is in each method's lowest state, which needn't be the real atom's.", "search": "The learned potentials PET-MAD-S v1.6.0 and PET-OMat-S v1.0.0 (with D3) and a third one relaxed 350 random, grown and altered starts, and any that split or came within 4.3 Å of its periodic image was dropped. r²SCAN+rVV10 at 450 eV on a 2×2 k-mesh shifted off Γ began to relax 14 of their low structures, and went on with 7, of which 1 had the full settings. A potential also chose some of the relaxations' steps, but every structure here ends on DFT's own forces (at most 0.06 eV/Å, or 0.08 in the other relaxed methods).", "definitions": "A cluster is heaped if an atom sits on top of others, or stands over 1.2 Å above one and clearly further from the slab, so an upright one counts. Any other is called flat, and can be tilted, puckered or even three-dimensional. Either may be a saddle. One under which a bond of the slab has parted counts apart, as reacted. Reactions, alloying and defects weren't searched for. But for their difference, the energies are of the lower of flat and heaped, and a positive binding is a gain.", "known_errors": "This method missed our own marks against measurements. In r²SCAN+rVV10, dimers' binding on metals had a median error of 47% (0.09 eV; always guessing the measured median gives 34%), too strong in 6 of 14, with the right sign in 10 of 11 changes over 0.1 eV. Lone atoms' binding, nearly all on metals, had a median error of 26% (0.53 eV; always guessing the measured median gives 15%), too strong in 21 of 26, with the right sign in 48 of 62 changes over 0.1 eV. Whether the flat cluster of six is the lower gave the observed wetting in 50 of 59 pairs, and wrongly said 'wets' in 9 and 'does not wet' in 0, while guessing that metals alone are wetted gets 50. No nitride, silica or passivated face was among these. A search of twice the effort from another seed, on 25 random pairs of this sort, ended over 0.1 eV lower for 8 of 129 structures and as much higher for 1 (by at most 1.2 eV, or 11% of that one's binding against free atoms). It found 6 forms that the first hadn't, and missed 3. With a denser mesh (and a metal one layer thicker) or a wider sheet, the binding per atom of 12 clusters of four against free atoms moved by at most 0.09 eV (2%). Heaped less flat moved by at most 0.11 eV (10% of its mean size), but for one case whose new search missed the lowest heap, by 2.0 eV.", "doubts": ["Some of these results are doubtful; see the notes after them."], "energies_eV": {"binding per atom, against lone adatoms": {"r²SCAN+rVV10": 1.01, "PBEsol": 1.04, "rev-vdW-DF2": 1.02}, "binding of the last atom, against a lone adatom": {"r²SCAN+rVV10": 2.02, "PBEsol": 2.09, "rev-vdW-DF2": 2.03}, "binding per atom, against free atoms": {"r²SCAN+rVV10": 1.47, "PBEsol": 1.49, "rev-vdW-DF2": 1.51}}, "agreement_on_the_sign": {"binding per atom, against lone adatoms": "all 3 methods agree"}, "forms_not_found": {"heaped": "Of the heaped structures that r²SCAN+rVV10 followed, 6 became flat."}, "structures_in_r²SCAN+rVV10": {"surface_cell_ang": [[12.27, 0.0], [6.14, 10.63]], "flat": {"shape": "a line", "raised_atoms": 0, "distances_between_neighbours_ang": [2.76], "each_atom's_nearest_in_the_slab_ang": ["C 3.52", "C 3.52"], "heights_over_the_clean_slab's_highest_atom_but_H_ang": [3.44, 3.44], "largest_move_of_a_slab_atom_but_H_ang": 0.01, "bader_charge_e": 0.06, "atoms'_Hirshfeld_moments_muB": [-0.9, -0.9], "moment_of_the_cell_muB": -2.0, "work_function_eV": 4.26, "binding_within_the_cluster_lifted_off_and_frozen_eV": 2.56, "binding_of_that_frozen_cluster_to_the_slab_eV": 0.39, "distance_to_its_periodic_image_ang": 9.5, "atoms_from_its_middle_ang": ["Sn 0.69 -1.19 0.00", "Sn -0.69 1.19 0.00"], "nearest_slab_atoms_ang": ["C -1.20 0.72 -3.45", "C 0.02 -1.41 -3.45", "C 1.25 -0.70 -3.45", "C 0.03 1.43 -3.45", "C -2.43 1.43 -3.45", "C 0.02 -2.82 -3.45", "C 0.02 2.85 -3.45", "C 2.48 -1.41 -3.45", "C -1.20 -0.70 -3.46", "C 1.25 0.72 -3.46"]}}, "lone_adatom": {"binding_against_the_free_atom_eV": {"r²SCAN+rVV10": 0.46, "PBEsol": 0.45, "rev-vdW-DF2": 0.49}, "in_r²SCAN+rVV10": {"each_atom's_nearest_in_the_slab_ang": ["C 2.77, C 3.12, C 3.15, C 3.15"], "heights_over_the_clean_slab's_highest_atom_but_H_ang": [2.84], "largest_move_of_a_slab_atom_but_H_ang": 0.07, "bader_charge_e": 0.12, "atoms'_Hirshfeld_moments_muB": [1.6], "moment_of_the_cell_muB": 2.0, "work_function_eV": 4.05}}, "free_atom's_unpaired_electrons": {"r²SCAN+rVV10": 2.0, "PBEsol": 2.0, "rev-vdW-DF2": 2.0}, "clean_slab_in_r²SCAN+rVV10": {"work_function_eV": 4.27}, "notes_on_the_results": {"doubts": ["The program questioned the state or energy of the free atom in PBEsol (fractionally_occupied_shell) and the free atom in rev-vdW-DF2 (fractionally_occupied_shell)."]}, "run_times": ["relaxations with a learned potential, and not DFT, 5 runs (51 to 52 atoms): 1 to 7 s each on one shared H100.", "search for a cluster's structures on the learned potential PET-MAD-S v1.6.0, 2 runs (51 to 52 atoms): 48 to 152 s each on 8 vCPUs (Intel Xeon).", "search for a cluster's structures on the learned potential PET-OMat-S v1.0.0, 2 runs (51 to 52 atoms): 79 to 141 s each on 8 vCPUs (Intel Xeon).", "r²SCAN+rVV10 points of a first look at a cluster, in the DFT code, 5 runs (51 to 52 atoms): 55 to 143 s each on 8 vCPUs (AMD EPYC, AMD EPYC 9755).", "r²SCAN+rVV10 points of a first look at a cluster (first steps chosen on PET-MAD-S v1.6.0, corrected to them), in the DFT code, 7 runs (51 to 52 atoms): 69 to 367 s each on 8 vCPUs (AMD EPYC, AMD EPYC 9755, Intel Xeon).", "r²SCAN+rVV10 points of a first look at a cluster (first steps chosen on PET-OMat-S v1.0.0, corrected to them), in the DFT code, 9 runs (51 to 52 atoms): 67 to 298 s each on 8 vCPUs (AMD EPYC, Intel Xeon).", "r²SCAN+rVV10 points that relax a cluster (first steps chosen on PET-MAD-S v1.6.0, corrected to them), in the DFT code, 5 runs (51 to 52 atoms): 95 to 203 s each on 8 vCPUs (AMD EPYC, AMD EPYC 9755).", "r²SCAN+rVV10 points that relax a cluster (first steps chosen on PET-OMat-S v1.0.0, corrected to them), in the DFT code, 6 runs (51 to 52 atoms): 94 to 646 s each on 8 vCPUs (AMD EPYC, AMD EPYC 9755, Intel Xeon).", "r²SCAN+rVV10 points that relax a cluster, with the search for lower states (first steps chosen on PET-MAD-S v1.6.0, corrected to them), in the DFT code, 2 runs (51 to 52 atoms): 298 to 592 s each on 16 vCPUs (AMD EPYC 9755, Intel Xeon).", "PBEsol points that relax a cluster, with the search for lower states (first steps chosen on PET-MAD-S v1.6.0, corrected to them), in the DFT code, 2 runs (51 to 52 atoms): 105 to 122 s each on 16 vCPUs (AMD EPYC).", "rev-vdW-DF2 points that relax a cluster, with the search for lower states (first steps chosen on PET-MAD-S v1.6.0, corrected to them), in the DFT code, 2 runs (51 to 52 atoms): 163 to 227 s each on 16 vCPUs (AMD EPYC, Intel Xeon 6975P-C).", "r²SCAN+rVV10 single points of a cluster lifted off its slab, with the search for lower states, in the DFT code (2 atoms): 83 s on 8 vCPUs (AMD EPYC 9755).", "r²SCAN+rVV10 scan of a sheet's lattice constant in the DFT code (2 atoms): 6 s on 8 vCPUs (AMD EPYC).", "r²SCAN+rVV10 relaxation of a clean slab (50 atoms): 83 s on 16 vCPUs (AMD EPYC).", "test of whether clusters break a slab's bonds, on the learned potential PET-MAD-S v1.6.0 (54 atoms): 127 s on 4 vCPUs (AMD EPYC).", "test of whether clusters break a slab's bonds, on the learned potential PET-OMat-S v1.0.0 (54 atoms): 91 s on 4 vCPUs (AMD EPYC).", "drawing of a cluster's random starts, 14 runs (51 to 56 atoms): 1 to 3 s each on 4 vCPUs (AMD EPYC, Intel Xeon).", "r²SCAN+rVV10 points that relax a cluster, with the search for lower states (first steps chosen on PET-OMat-S v1.0.0, corrected to them), in the DFT code (51 atoms): 180 s on 16 vCPUs (AMD EPYC 9R45).", "PBEsol scan of a sheet's lattice constant in the DFT code (2 atoms): 5 s on 8 vCPUs (AMD EPYC).", "PBEsol relaxation of a clean slab, 2 runs (50 atoms): 5 to 56 s each on 16 vCPUs (AMD EPYC).", "rev-vdW-DF2 scan of a sheet's lattice constant in the DFT code (2 atoms): 8 s on 8 vCPUs (AMD EPYC).", "rev-vdW-DF2 relaxation of a clean slab, 2 runs (50 atoms): 7 to 63 s each on 16 vCPUs (AMD EPYC).", "r²SCAN+rVV10 single point of a clean slab, with the search for lower states, in the DFT code (50 atoms): 63 s on 16 vCPUs (AMD EPYC).", "r²SCAN+rVV10 states of a free atom in the DFT code (1 atoms): 148 s on 8 vCPUs (AMD EPYC).", "PBEsol single point of a clean slab, with the search for lower states, in the DFT code (50 atoms): 43 s on 16 vCPUs (AMD EPYC).", "PBEsol states of a free atom in the DFT code (1 atoms): 70 s on 8 vCPUs (AMD EPYC).", "rev-vdW-DF2 single point of a clean slab, with the search for lower states, in the DFT code (50 atoms): 51 s on 16 vCPUs (AMD EPYC).", "rev-vdW-DF2 states of a free atom in the DFT code (1 atoms): 54 s on 8 vCPUs (AMD EPYC)."]}